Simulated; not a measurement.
{"material": "amorphous Si₇₇Mg₂₃ oxynitride with 14% N", "family": "silicate, aluminate and oxynitride glasses", "design": {"Al": 0, "Mg": 23, "Sr": 0, "La": 0, "Y": 0, "Sc": 0, "Ta": 0, "Ti": 0, "nitrogen": 14}, "nominal_atomic_percent": {"Si": 29.01, "Mg": 8.66, "O": 53.6, "N": 8.72}, "method": "One small cell of this glass, which a learned potential quenched from the melt. r²SCAN in the DFT code relaxed the atoms without spin, in a cell whose volume the potential had set, and HSE06 was run on the result. A gap lies between a cell's highest filled and lowest empty levels at Γ, so tail and defect states count. The formation energy is from the elements' crystals and O₂ and N₂ molecules, with no correction. The quench is many orders of magnitude faster than any real melt's, and the glass has no hydrogen or pores, so a deposited film may be denser or lighter. This composition may crystallise, unmix or lose nitrogen when it is really melted.", "check_against_measurements": "None of these values has been checked against measurements.", "atoms_in_the_cell": {"Mg": 7, "N": 6, "O": 42, "Si": 22}, "shows_crystalline_order": false, "formation_energy_ev_per_atom": -2.659, "r2scan_gap_ev": 3.446, "hse06_gap_ev": 4.368, "relaxation": {"converged": true, "steps": 6, "energy_change_ev": -0.085, "largest_force_left_ev_per_angstrom": 0.03}, "structure_from_the_learned_potential": {"cubic_cell_side_angstrom": 10.047, "positions_angstrom": {"Mg": [[1.778, 8.119, 9.301], [8.151, 1.912, 5.426], [4.694, 0.011, 5.205], [8.174, 9.735, 3.897], [9.457, 5.47, 0.071], [4.89, 2.974, 5.071], [8.448, 3.402, 8.471]], "N": [[6.169, 6.379, 3.587], [6.164, 7.297, 9.468], [4.018, 4.622, 5.992], [8.787, 4.946, 4.312], [3.879, 0.861, 7.276], [0.228, 1.275, 1.426]], "O": [[5.491, 7.012, 6.835], [9.174, 8.454, 3.041], [3.991, 8.209, 4.35], [1.897, 0.211, 9.415], [6.277, 9.167, 4.139], [5.767, 5.105, 1.03], [5.063, 7.975, 1.942], [0.077, 6.988, 9.106], [1.225, 4.575, 3.036], [9.773, 6.231, 1.895], [2.487, 2.672, 8.798], [0.168, 3.941, 9.125], [6.065, 9.475, 7.517], [2.188, 4.756, 0.507], [6.167, 1.663, 6.126], [6.657, 4.883, 5.978], [1.183, 4.382, 5.706], [7.745, 4.994, 9.362], [1.759, 9.278, 5.168], [1.002, 8.642, 1.118], [2.322, 6.757, 5.829], [6.167, 1.784, 8.835], [1.61, 7.386, 3.326], [8.288, 1.633, 3.412], [9.498, 6.032, 6.685], [9.035, 3.713, 1.875], [7.98, 7.826, 7.581], [2.923, 2.87, 2.188], [2.847, 0.337, 1.852], [3.755, 5.26, 2.656], [5.925, 9.719, 0.283], [2.221, 5.205, 7.974], [5.394, 4.903, 8.378], [9.222, 0.225, 5.566], [4.263, 1.444, 3.913], [3.634, 8.168, 9.757], [8.877, 3.368, 6.535], [1.213, 1.008, 7.06], [6.086, 3.993, 3.564], [7.677, 1.765, 0.797], [0.423, 8.56, 7.233], [5.081, 1.825, 1.368]], "Si": [[6.264, 5.58, 9.593], [9.629, 4.649, 5.856], [3.804, 1.552, 2.363], [1.415, 0.267, 1.007], [1.769, 4.09, 9.087], [2.457, 1.178, 8.123], [0.334, 7.76, 2.365], [7.05, 5.148, 4.423], [2.471, 5.195, 6.34], [5.449, 7.942, 3.505], [5.288, 5.367, 6.812], [6.396, 7.925, 7.866], [5.526, 0.994, 7.527], [5.371, 5.192, 2.58], [8.895, 2.005, 1.924], [2.503, 4.391, 2.071], [0.589, 9.833, 6.197], [5.076, 8.299, 0.342], [6.206, 1.245, 0.363], [2.394, 7.858, 4.659], [9.697, 4.832, 2.85], [9.492, 7.315, 7.668]]}}, "structure_relaxed_by_dft": {"cubic_cell_side_angstrom": 10.047, "positions_angstrom": {"Mg": [[1.791, 8.144, 9.346], [8.153, 1.904, 5.438], [4.637, 0.014, 5.185], [8.162, 9.728, 3.915], [9.469, 5.51, 0.06], [4.885, 2.961, 5.062], [8.494, 3.415, 8.489]], "N": [[6.16, 6.387, 3.599], [6.167, 7.295, 9.461], [4.031, 4.625, 5.979], [8.802, 4.956, 4.322], [3.87, 0.841, 7.271], [0.215, 1.299, 1.459]], "O": [[5.516, 7.007, 6.827], [9.185, 8.449, 3.1], [3.98, 8.209, 4.349], [1.879, 0.222, 9.419], [6.26, 9.176, 4.143], [5.783, 5.116, 1.027], [5.047, 7.953, 1.943], [0.099, 7.017, 9.111], [1.229, 4.589, 3.015], [9.755, 6.253, 1.891], [2.476, 2.672, 8.766], [0.182, 3.975, 9.134], [6.086, 9.47, 7.542], [2.213, 4.747, 0.493], [6.156, 1.643, 6.132], [6.668, 4.871, 5.967], [1.192, 4.343, 5.708], [7.76, 4.998, 9.369], [1.742, 9.275, 5.139], [0.982, 8.662, 1.131], [2.308, 6.736, 5.797], [6.145, 1.775, 8.84], [1.612, 7.381, 3.312], [8.266, 1.638, 3.431], [9.543, 5.987, 6.738], [9.015, 3.74, 1.886], [7.993, 7.796, 7.55], [2.88, 2.852, 2.182], [2.84, 0.334, 1.845], [3.769, 5.22, 2.665], [5.902, 9.724, 0.313], [2.24, 5.207, 7.961], [5.414, 4.896, 8.366], [9.213, 0.22, 5.57], [4.249, 1.454, 3.904], [3.647, 8.164, 9.742], [8.887, 3.356, 6.546], [1.202, 0.998, 7.051], [6.117, 4.003, 3.545], [7.656, 1.776, 0.819], [0.439, 8.535, 7.195], [5.058, 1.842, 1.365]], "Si": [[6.273, 5.585, 9.585], [9.643, 4.635, 5.872], [3.787, 1.549, 2.353], [1.397, 0.29, 1.017], [1.783, 4.095, 9.072], [2.447, 1.169, 8.116], [0.332, 7.783, 2.376], [7.057, 5.153, 4.418], [2.477, 5.182, 6.328], [5.443, 7.95, 3.505], [5.298, 5.369, 6.803], [6.417, 7.921, 7.863], [5.513, 0.974, 7.533], [5.382, 5.2, 2.578], [8.877, 2.022, 1.949], [2.511, 4.376, 2.049], [0.582, 9.824, 6.185], [5.074, 8.299, 0.341], [6.191, 1.254, 0.374], [2.386, 7.857, 4.644], [9.7, 4.855, 2.84], [9.516, 7.31, 7.663]]}}, "run_times": ["a learned potential's quench at 7 K/ps in LAMMPS, 4 melts to a run, 4 runs (396 to 403 atoms): 2,985 to 4,294 s each on 4 vCPUs (AMD EPYC, Intel Xeon).", "a learned potential's quench of 6 small cells in LAMMPS (77 atoms): 279 s on 4 vCPUs (AMD EPYC).", "r²SCAN relaxation, 6 runs (77 to 82 atoms): 28 to 78 s each on 16 vCPUs (AMD EPYC, Intel Xeon).", "r²SCAN single point, 6 runs (77 to 82 atoms): 6 to 16 s each on 16 vCPUs (AMD EPYC, Intel Xeon).", "HSE06 single point, 6 runs (77 to 82 atoms): 13 to 51 s each on 16 vCPUs (AMD EPYC, Intel Xeon)."]}